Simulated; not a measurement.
{"formula": "GaAsO4·H2O", "space_group": "C2/c", "property": "orbital make-up of the electronic states", "method": {"name": "r²SCAN, with Löwdin's projections of the states", "program": "our DFT code", "known_error": "In our tests on 61 crystals, our DFT code and VASP agreed within 0.05 eV on a centre and 1 point on a share nine times in ten, but another choice of orbitals often changes a share by 10 to 60% of itself, and typically moves a centre by 0.1 eV, or by 0.3 for an early metal's d and 0.7 for a metal's p."}, "notes": ["Our DFT code projects the states on free atoms' orbitals, made orthogonal by Löwdin's method, and our own script averages over energy, so counts and shares are approximate.", "A shell's centre is the mean energy of the middle 80% of its filled states, over all its element's atoms, and its marks are the means around their 10% and 90% points. Its count includes its share of the bonds, so a formally empty shell has one too.", "What a shell has below the lowest energy that is counted, as in the 2s bands of N, O and F, is left out, so its count can be short.", "Energies are from the valence-band top, and states are counted down to −12 eV, or −17 for Ga 4s and As 4s. A shell may have gaps between its marks, so its centre is a mean and needn't be a level. Weight in a distant band can pull a mark far out, and the centre too.", "The shares of the highest filled and the lowest empty state are means over any states that are degenerate with them. Those within 0.3 eV can differ, since a flatter band nearby can outweigh that state.", "The rest of the states lies in shells that aren't named, such as most elements' outer s, or in no orbital, as between the atoms.", "The remaining notes are on the crystal's structure and ground state.", "The gap in r²SCAN is typically 20 to 30% too narrow, by our tests."], "structure": {"cell": {"a": 6.77, "b": 7.961, "c": 7.372, "beta": 114.36}, "sites": [["Ga", "4c", 0.25, 0.25, 0], ["H", "8f", 0.0837, 0.0464, 0.6971], ["As", "4e", 0, 0.4253, 0.25], ["O", "4e", 0, 0.8778, 0.25], ["O", "8f", 0.0198, 0.308, 0.0699], ["O", "8f", 0.2271, 0.4554, 0.8515]], "relaxed_in": "r²SCAN", "starting_structure": "a guess, made by putting other elements into another crystal's structure, and relaxing or resizing it with learned potentials"}, "values": {"filled_shells": {"Ga 4s": {"electrons_per_atom": 0.5, "centre_eV": -6.74, "lower_mark_eV": -8.9, "upper_mark_eV": -3.4}, "Ga 4p": {"electrons_per_atom": 0.8, "centre_eV": -4.42, "lower_mark_eV": -7.2, "upper_mark_eV": -2.0}, "H 1s": {"electrons_per_atom": 0.4, "centre_eV": -7.21, "lower_mark_eV": -8.3, "upper_mark_eV": -4.4}, "As 4s": {"electrons_per_atom": 0.5, "centre_eV": -8.51, "lower_mark_eV": -9.9, "upper_mark_eV": -6.3}, "As 4p": {"electrons_per_atom": 1.2, "centre_eV": -4.56, "lower_mark_eV": -6.3, "upper_mark_eV": -2.4}, "O 2p": {"electrons_per_atom": 4.9, "centre_eV": -2.77, "lower_mark_eV": -7.0, "upper_mark_eV": -0.6}}, "shares_within_0.3_eV_of_the_valence_band_top_percent": {"O 2p": 98, "the rest": 1}, "shares_within_0.3_eV_of_the_conduction_band_bottom_percent": {"Ga 4s": 27, "As 4s": 20, "O 2p": 16, "H 1s": 9, "Ga 4p": 2, "As 4p": 1, "the rest": 25}, "shares_of_the_highest_filled_state_percent": {"O 2p": 99, "the rest": 1}, "shares_of_the_lowest_empty_state_percent": {"Ga 4s": 28, "As 4s": 21, "O 2p": 14, "H 1s": 10, "the rest": 26}}, "ground_state": {"method": "r²SCAN", "program": "our DFT code", "energy_above_hull_meV_per_atom": 0, "magnetic_order": "none"}, "run_times": {"this_property": ["Our DFT code, r²SCAN single point with density of states (18 atoms, 100 k-points, 1,296-point k-mesh for the density of states): 32 s on 16 vCPUs (Intel Xeon)."]}}